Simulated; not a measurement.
{"material": "P6₃/mmc Hf(0001) on P-4m2 HgCdTe₂(001) [zincblende (100)]", "family": "metals on semiconductors and insulators", "design": {"substrate": "HgCdTe2", "film": "Hf", "fit": 1}, "method": "One abrupt interface between two stoichiometric slabs in vacuum, at 0 K, with the film strained to the substrate. Indices are on the axes of each space group's standard setting. Each crystal was relaxed beforehand in r²SCAN+rVV10 in VASP. The learned potential PET-MAD ranked its faces and endings, and with D3 chose the arrangement, and but for magnetic metals and some other magnets set the film's thinning and inner displacements and each slab's far face, which DFT holds as they are. r²SCAN+rVV10 in our DFT code (PAW, 480 eV, dipole correction) relaxed up to 6 Å on each side of the interface, and the same atoms of each slab alone, for up to three pairs of endings. The values are those of the pair with the highest work of separation less the cost of its two cuts, which is the potential's less what the bare slabs gain in DFT. Band edges are those of the unstrained bulk crystals in HSE06, plus any spin–orbit shift from r²SCAN in VASP, lined up by the atoms' potentials in each slab's middle, and followed to the interface along any field there.", "check_against_measurements": {"summary": "The barriers were compared with published measurements on 249 pairs, whatever face was measured and with a pair's two barriers related by its measured gap, and were 0.45 eV off for electrons and 0.53 for holes (root mean square), with the largest misses on wide gaps. Their differences between two substrates under one metal beat predicting none, though for electrons only narrowly without the gaps of over 5 eV, but those between two metals on one substrate didn't: they were 0.44 eV off against 0.38, though 70% of those measured at 0.2 eV or more had the right sign. The works were compared with those of 62 pairs, mostly from liquid drops on ceramics or glass and then raised by 28% (the median by which the solid metals' calculated surface energies exceed their liquids' measured surface tensions), and were 0.76 J/m² too high on average, most of all on nitrides, SiC and diamond, and their differences were worse than predicting none (1.04 against 0.54 J/m²). The dipole is unchecked. Where two metals' barriers were calculated to differ by 0.65 eV or more, the measured difference was typically a third of that, so a ranking of metals is the calculation's, and may not hold in real contacts. The 25 electron barriers that were calculated at 0.6 eV or less, with 1.5 eV or more for holes, were 0.5 eV too low on average. About a fifth of the library was added after this comparison: most of its magnets, ordered alloys and semimetals, every crystal of over 24 atoms, and those with Pr, Nd or a noble gas. Eleven electron barriers with those metals, seven of them Cr's, were then 0.77 eV off, or 0.43 without Cr on BN, which was 2.2 eV too low. Three more were stopped unfinished.", "properties": {"electron barrier": {"bar": "missed, with an error in a change of substrate of 0.63 eV, against a bar of 0.40 and 1.31 for predicting no change", "least_change_taken_as_resolved": "0.65 eV"}, "hole barrier": {"bar": "missed, with an error in a change of substrate of 0.80 eV, against a bar of 0.40 and 1.71 for predicting no change", "least_change_taken_as_resolved": "0.8 eV"}}, "failed": {"a barrier's change between two metals on one substrate": "an error of 0.44 eV, against a bar of 0.40 and 0.38 for predicting no change", "work of separation": "an error in a change of 1.04 J/m², against a bar of 0.45 and 0.54 for predicting no change"}}, "warnings": ["Spin–orbit coupling may close or invert HgCdTe₂'s gap, which these edges don't allow for, so they may be out by a few tenths of an eV.", "Under this face, HgCdTe₂'s ordered cell has planes with unlike shares of Hg and Cd, where a random alloy's are alike. So its bare levels and the values belong to this ordering and ending, and needn't be the alloy's.", "HgCdTe₂ is a small ordered cell, which stands for a crystal whose mixed atoms are usually disordered. Its gap and band edges may differ from a random one's by a few tenths of an eV.", "Nothing tests how far the two crystals would react in time, or whether this interface could be grown. Other faces, endings or oxygen contents can give very different values."], "caution": "Some of these results are doubtful; see the notes after them.", "substrate": {"formula": "HgCdTe2", "space_group": "P-4m2", "lattice_lengths_A": [4.609, 4.609, 6.555], "face": "(001)", "cells_in_the_ending": 2, "outer_planes_before_relaxing": "Hg, Te₂ at 1.6 Å", "on_the_relaxed_bare_face": "each element's outermost atom lies at a depth of 0.0 Å for Hg, 0.1 Å for Te and 1.8 Å for Cd", "hse06_gap_eV": 0.43, "r2scan_rvv10_gap_without_spin_orbit_coupling_eV": 0.29, "spin_orbit_coupling_included": true, "bare_ionisation_energy_eV": 5.08, "bare_electron_affinity_eV": 4.64}, "film": {"formula": "Hf", "space_group": "P6_3/mmc", "lattice_lengths_A": [3.183, 3.183, 5.022], "face": "(0001)", "cells_in_the_ending": 1, "outer_planes_before_relaxing": "Hf, Hf at 2.5 Å", "note": "The lattice lengths are the unstrained crystal's, and the bare levels the strained film's.", "bare_work_function_eV": 4.68}, "fit": "15 cells of Hf(0001) on 6 of HgCdTe₂(001), with [11-20] along [010], in 127.5 Å² and 171 atoms; the film is strained by +0.3% and −3.5% in the plane and +0.5% along its normal", "values": {"electron_barrier_eV": -0.38, "hole_barrier_eV": 0.81, "work_of_separation_J_per_m2": 2.12, "shortest_distance_across_A": 2.76, "interface_dipole_eV": 0.42}, "standard_errors": {"electron_barrier_eV": 0.38, "hole_barrier_eV": 0.38, "interface_dipole_eV": 0.38}, "definitions": {"electron_barrier_eV": "The substrate's conduction edge less the Fermi level.", "hole_barrier_eV": "The Fermi level less the substrate's valence edge.", "work_of_separation_J_per_m2": "The energy to part the interface into two relaxed slabs, with the film still strained.", "shortest_distance_across_A": "The shortest distance between an atom of the substrate and one of the film.", "interface_dipole_eV": "How far joining raises the film's levels against the substrate's, from where a common vacuum level puts them.", "standard_errors": "Rough allowances for tied endings, a field in a slab, charge in r²SCAN's bands or a semimetal's gap on the k-mesh. They aren't statistical, and leave out the method's own error."}, "search": ["the learned potential PET-MAD, with D3's dispersion, relaxed 32 placings, and has a work of separation of 2.17 J/m² for this one", "HgCdTe₂(001) is made neutral by a partly filled outer plane, and ends, before relaxing and in 2 cells of its face, in Hg, Te₂ at 1.6 Å", "Hf ends, before relaxing and in one cell of its face, in Hf, Hf at 2.5 Å", "HgCdTe₂'s indices are on its ordered cell's axes, and its (001) is the (100) face of its parent zincblende"], "other_endings": [], "bonding": "shortest distance across 2.76 Å (Hf–Te, the film's atom first); contacts within 1.17 times their covalent radii and 0.7 Å of both atoms' shortest: Hf–Te 15.7 per nm² at 2.76–3.41 Å, Hf–Hg 7.1 per nm² at 2.86–3.39 Å", "structure": {"cell_A": [[0.0, 9.218, 0.0], [-13.827, -4.609, 0.0], [0.0, 0.0, 50.4]], "symbols": "Hg Te Te Cd Cd Te Te Hg Hg Te Te Cd Cd Te Te Hg Hg Te Te Cd Cd Te Te Hg Hg Te Te Cd Cd Te Te Hg Hg Te Te Cd Cd Te Te Hg Hg Te Te Cd Cd Te Te Hg Hg Te Te Cd Cd Te Te Hg Hg Te Te Cd Cd Te Te Hg Hg Te Te Cd Cd Te Te Hg Hg Te Te Cd Cd Te Te Hg Hg Te Te Cd Cd Te Te Hg Hg Te Te Cd Cd Te Te Hg Hf Hf Hf Hf Hf Hf Hf Hf Hf Hf Hf Hf Hf Hf Hf Hf Hf Hf Hf Hf Hf Hf Hf Hf Hf Hf Hf Hf Hf Hf Hf Hf Hf Hf Hf Hf Hf Hf Hf Hf Hf Hf Hf Hf Hf Hf Hf Hf Hf Hf Hf Hf Hf Hf Hf Hf Hf Hf Hf Hf Hf Hf Hf Hf Hf Hf Hf Hf Hf Hf Hf Hf Hf Hf Hf", "substrate_atoms": 96, "positions_from_the_learned_potential_A": [[-9.22, 0.0, 7.22], [-9.22, -2.63, 7.33], [-9.22, 2.63, 7.34], [-6.91, 2.3, 9.03], [-6.92, 6.9, 9.03], [-6.9, 4.6, 10.67], [-11.53, 4.6, 10.67], [-9.22, -0.0, 12.31], [-9.22, 4.61, 12.31], [-9.22, -2.3, 13.96], [-9.22, 2.3, 13.96], [-6.91, 2.3, 15.59], [-6.91, 6.91, 15.59], [-6.91, 4.61, 17.22], [-11.52, 4.61, 17.22], [-9.22, -0.0, 18.87], [-9.22, 4.61, 18.87], [-9.22, -2.3, 20.51], [-9.22, 2.3, 20.51], [-6.91, 2.3, 22.15], [-6.91, 6.91, 22.15], [-6.91, 4.61, 23.78], [-11.52, 4.61, 23.78], [-9.22, -0.0, 25.42], [-9.22, 4.61, 25.42], [-9.18, -2.3, 27.13], [-9.28, 2.3, 27.13], [-6.95, 3.1, 28.46], [-6.86, 5.99, 28.45], [-6.18, 1.53, 30.9], [-11.0, 4.66, 30.71], [-7.68, 4.56, 30.74], [-13.83, -4.61, 7.22], [-13.82, 1.98, 7.33], [-0.0, 2.63, 7.34], [-11.52, -2.31, 9.03], [-11.52, 2.3, 9.03], [-11.51, -0.01, 10.67], [-2.32, 4.6, 10.67], [0.0, 0.0, 12.31], [0.0, 4.61, 12.31], [-0.0, 6.91, 13.96], [0.0, 2.3, 13.96], [-11.52, -2.3, 15.59], [-11.52, 2.3, 15.59], [-11.52, -0.0, 17.22], [-2.3, 4.61, 17.22], [0.0, 0.0, 18.87], [0.0, 4.61, 18.87], [-0.0, 6.91, 20.51], [0.0, 2.3, 20.51], [-11.52, -2.3, 22.15], [-11.52, 2.3, 22.15], [-11.52, -0.0, 23.78], [-2.3, 4.61, 23.78], [0.0, 0.0, 25.42], [0.0, 4.61, 25.42], [-13.75, 2.32, 27.1], [-13.81, -2.28, 27.25], [-11.42, -2.32, 28.8], [-11.5, 2.38, 28.85], [-10.76, -0.06, 30.65], [-2.84, 3.85, 30.87], [-0.21, 1.7, 30.66], [-4.61, 4.61, 7.22], [-4.61, 1.98, 7.33], [-4.61, 7.24, 7.34], [-2.3, 6.91, 9.03], [-2.31, 2.3, 9.03], [-2.29, -0.01, 10.67], [-6.93, -0.01, 10.67], [-4.61, 4.61, 12.31], [-4.61, 0.0, 12.31], [-4.61, 2.3, 13.96], [-4.61, 6.91, 13.96], [-2.3, 6.91, 15.59], [-2.3, 2.3, 15.59], [-2.3, -0.0, 17.22], [-6.91, 0.0, 17.22], [-4.61, 4.61, 18.87], [-4.61, 0.0, 18.87], [-4.61, 2.3, 20.51], [-4.61, 6.91, 20.51], [-2.3, 6.91, 22.15], [-2.3, 2.3, 22.15], [-2.3, -0.0, 23.78], [-6.91, 0.0, 23.78], [-4.61, 4.61, 25.42], [-4.61, 0.0, 25.42], [-4.66, 2.31, 27.04], [-4.56, 6.89, 27.08], [-2.24, 7.81, 28.45], [-2.44, 1.66, 28.6], [-0.21, 7.08, 30.93], [-5.59, 7.1, 31.04], [-3.03, -0.06, 30.75], [-4.14, 7.67, 43.18], [-5.11, -0.01, 40.74], [-4.1, 7.68, 38.17], [-5.13, 0.06, 35.57], [-3.99, 7.76, 33.27], [-6.9, -0.01, 43.18], [-7.87, 1.53, 40.74], [-6.87, 0.0, 38.17], [-7.9, 1.5, 35.6], [-6.89, -0.1, 33.12], [-4.14, 4.59, 43.18], [-5.11, 6.14, 40.74], [-4.1, 4.61, 38.17], [-5.11, 6.18, 35.65], [-4.3, 4.75, 33.07], [-6.9, 6.13, 43.18], [-7.87, -1.54, 40.74], [-6.87, 6.15, 38.17], [-7.91, -1.52, 35.65], [-7.0, 6.09, 33.28], [-9.67, -1.55, 43.18], [-10.64, -0.01, 40.74], [-9.63, -1.54, 38.17], [-10.68, 0.01, 35.52], [-9.63, -1.52, 33.07], [-4.14, 1.52, 43.18], [-5.11, 3.07, 40.74], [-4.1, 1.54, 38.17], [-5.08, 3.08, 35.6], [-4.06, 1.63, 33.01], [-6.9, 3.06, 43.18], [-7.87, 4.6, 40.74], [-6.87, 3.07, 38.17], [-7.86, 4.59, 35.72], [-6.93, 3.07, 33.24], [-9.67, 4.59, 43.18], [-10.64, -3.08, 40.74], [-9.63, 4.61, 38.17], [-10.61, -3.08, 35.57], [-9.54, 4.57, 33.16], [-12.43, -3.09, 43.18], [-13.4, -1.54, 40.74], [-12.4, -3.07, 38.17], [-13.39, -1.54, 35.61], [-12.35, -3.05, 33.07], [-9.67, 1.52, 43.18], [-10.64, 3.07, 40.74], [-9.63, 1.54, 38.17], [-10.61, 3.04, 35.62], [-9.61, 1.48, 33.01], [-12.43, 3.06, 43.18], [-13.4, 4.6, 40.74], [-12.4, 3.07, 38.17], [-13.36, 4.63, 35.58], [-12.3, 3.08, 33.12], [-1.37, -0.01, 43.18], [-2.34, 1.53, 40.74], [-1.33, 0.0, 38.17], [-2.35, 1.48, 35.56], [-1.26, -0.09, 33.12], [-12.43, -0.01, 43.18], [-13.4, 1.53, 40.74], [-12.4, 0.0, 38.17], [-13.43, 1.54, 35.57], [-12.49, 0.06, 33.04], [-1.37, 6.13, 43.18], [-2.34, 7.68, 40.74], [-1.33, 6.15, 38.17], [-2.28, 7.67, 35.67], [-1.51, 5.99, 33.12], [-1.37, 3.06, 43.18], [-2.34, 4.6, 40.74], [-1.33, 3.07, 38.17], [-2.38, 4.57, 35.6], [-1.27, 3.01, 33.16]], "relaxed_positions_A": [[-9.22, 0.0, 7.22], [-9.22, -2.63, 7.33], [-9.22, 2.63, 7.34], [-6.91, 2.3, 9.03], [-6.92, 6.9, 9.03], [-6.9, 4.6, 10.67], [-11.53, 4.6, 10.67], [-9.22, 0.0, 12.31], [-9.22, 4.61, 12.31], [-9.22, -2.3, 13.96], [-9.22, 2.3, 13.96], [-6.91, 2.3, 15.59], [-6.91, 6.91, 15.59], [-6.91, 4.61, 17.22], [-11.52, 4.61, 17.22], [-9.22, 0.0, 18.87], [-9.22, 4.61, 18.87], [-9.22, -2.3, 20.51], [-9.22, 2.3, 20.51], [-6.91, 2.3, 22.15], [-6.91, 6.91, 22.15], [-6.91, 4.61, 23.78], [-11.52, 4.61, 23.78], [-9.22, 0.0, 25.42], [-9.22, 4.61, 25.42], [-9.24, -2.29, 27.13], [-9.23, 2.3, 27.1], [-6.88, 3.11, 28.49], [-6.9, 5.98, 28.45], [-6.14, 1.49, 30.85], [-11.07, 4.64, 30.73], [-7.78, 4.54, 30.78], [-13.83, -4.61, 7.22], [-13.82, 1.98, 7.33], [-0.0, 2.63, 7.34], [-11.52, -2.31, 9.03], [-11.52, 2.3, 9.03], [-11.51, -0.01, 10.67], [-2.32, 4.6, 10.67], [0.0, 0.0, 12.31], [0.0, 4.61, 12.31], [0.0, 6.91, 13.96], [0.0, 2.3, 13.96], [-11.52, -2.3, 15.59], [-11.52, 2.3, 15.59], [-11.52, 0.0, 17.22], [-2.3, 4.61, 17.22], [0.0, 0.0, 18.87], [0.0, 4.61, 18.87], [0.0, 6.91, 20.51], [0.0, 2.3, 20.51], [-11.52, -2.3, 22.15], [-11.52, 2.3, 22.15], [-11.52, 0.0, 23.78], [-2.3, 4.61, 23.78], [0.0, 0.0, 25.42], [0.0, 4.61, 25.42], [-13.71, 2.31, 27.07], [-13.82, -2.28, 27.13], [-11.49, -2.26, 28.88], [-11.46, 2.35, 28.88], [-10.54, 0.05, 30.62], [-2.82, 3.88, 30.84], [0.09, 2.33, 30.72], [-4.61, 4.61, 7.22], [-4.61, 1.98, 7.33], [-4.61, 7.24, 7.34], [-2.3, 6.91, 9.03], [-2.31, 2.3, 9.03], [-2.29, -0.01, 10.67], [-6.93, -0.01, 10.67], [-4.61, 4.61, 12.31], [-4.61, 0.0, 12.31], [-4.61, 2.3, 13.96], [-4.61, 6.91, 13.96], [-2.3, 6.91, 15.59], [-2.3, 2.3, 15.59], [-2.3, 0.0, 17.22], [-6.91, 0.0, 17.22], [-4.61, 4.61, 18.87], [-4.61, 0.0, 18.87], [-4.61, 2.3, 20.51], [-4.61, 6.91, 20.51], [-2.3, 6.91, 22.15], [-2.3, 2.3, 22.15], [-2.3, 0.0, 23.78], [-6.91, 0.0, 23.78], [-4.61, 4.61, 25.42], [-4.61, 0.0, 25.42], [-4.58, 2.32, 27.04], [-4.57, 6.89, 27.06], [-2.21, 7.84, 28.41], [-2.33, 1.64, 28.66], [-0.17, 6.96, 30.89], [-5.59, 7.05, 31.01], [-2.97, -0.09, 30.79], [-4.17, 7.63, 43.14], [-5.13, -0.04, 40.71], [-4.13, 7.65, 38.13], [-5.17, 0.05, 35.53], [-4.04, 7.73, 33.27], [-6.93, -0.05, 43.14], [-7.9, 1.5, 40.71], [-6.9, -0.03, 38.13], [-7.95, 1.47, 35.57], [-6.95, -0.1, 33.09], [-4.17, 4.56, 43.14], [-5.13, 6.11, 40.71], [-4.13, 4.58, 38.13], [-5.12, 6.14, 35.62], [-4.29, 4.73, 33.09], [-6.93, 6.1, 43.14], [-7.9, -1.58, 40.71], [-6.9, 6.11, 38.13], [-7.93, -1.53, 35.6], [-7.0, 6.07, 33.28], [-9.7, -1.58, 43.14], [-10.67, -0.04, 40.71], [-9.66, -1.57, 38.13], [-10.71, -0.02, 35.44], [-9.66, -1.55, 33.03], [-4.17, 1.49, 43.14], [-5.13, 3.03, 40.71], [-4.13, 1.5, 38.13], [-5.09, 3.06, 35.56], [-4.08, 1.59, 33.03], [-6.93, 3.02, 43.14], [-7.9, 4.57, 40.71], [-6.9, 3.04, 38.13], [-7.88, 4.56, 35.68], [-6.96, 3.04, 33.22], [-9.7, 4.56, 43.14], [-10.67, -3.11, 40.71], [-9.66, 4.58, 38.13], [-10.61, -3.1, 35.55], [-9.54, 4.56, 33.17], [-12.46, -3.12, 43.14], [-13.43, -1.58, 40.71], [-12.43, -3.11, 38.13], [-13.38, -1.57, 35.58], [-12.4, -3.09, 33.12], [-9.7, 1.49, 43.14], [-10.67, 3.03, 40.71], [-9.66, 1.5, 38.13], [-10.62, 3.03, 35.59], [-9.64, 1.52, 33.02], [-12.46, 3.02, 43.14], [-13.43, 4.57, 40.71], [-12.43, 3.04, 38.13], [-13.37, 4.6, 35.58], [-12.34, 3.06, 33.12], [-1.4, -0.05, 43.14], [-2.37, 1.5, 40.71], [-1.36, -0.03, 38.13], [-2.39, 1.43, 35.55], [-1.27, -0.11, 33.15], [-12.46, -0.05, 43.14], [-13.43, 1.5, 40.71], [-12.43, -0.03, 38.13], [-13.46, 1.49, 35.49], [-12.53, -0.03, 32.95], [-1.4, 6.1, 43.14], [-2.37, 7.64, 40.71], [-1.36, 6.11, 38.13], [-2.27, 7.63, 35.64], [-1.54, 5.96, 33.07], [-1.4, 3.02, 43.14], [-2.37, 4.57, 40.71], [-1.36, 3.04, 38.13], [-2.41, 4.56, 35.56], [-1.33, 2.97, 33.19]], "largest_force_eV_per_A": 0.062}, "notes_on_the_results": {"known_limit": "Against measurements of liquid metals on crystals with a gap, this method's works of separation did worse than predicting no change. They are those of ideal, clean faces, and can be many times the measured ones, above all on diamond, SiC and nitrides. ", "warnings": ["HgCdTe₂'s bare levels, and so the dipole, are those of its partly filled plane, and may be far from a real surface's. So may the line-up, where the crystals hardly bond.", "The Fermi level has reached r²SCAN's own conduction band, whose carriers hold it back, so the barriers are less sure. The edges are read just behind the relaxed atoms.", "A negative barrier's size isn't reliable, since the edges were corrected after the charge had settled, and the k-mesh misses the band's extremum. It means that there is little or no barrier, and that the other is about the gap.", "The joined cell has rearranged, moving an atom of Te in HgCdTe₂ by 3.3 Å, and another search could end elsewhere.", "Alone, the slab of HgCdTe₂ has rearranged, moving an atom of Hg by 1.5 Å. Its bare levels are that slab's, and the work is measured against it."]}, "run_times": ["structure search with the learned potential PET-MAD and D3 (171 atoms): 744 s on 16 vCPUs (AMD EPYC).", "r²SCAN+rVV10 potentials and edges of a bulk crystal in our DFT code (4 atoms): 4 s on 16 vCPUs (AMD EPYC).", "HSE06 band edges of a bulk crystal in our DFT code (4 atoms): 8 s on 16 vCPUs (AMD EPYC).", "r²SCAN+rVV10 relaxation of a slab in our DFT code, 3 runs (75 to 171 atoms): 191 to 1,998 s each on 16 vCPUs (AMD EPYC, Intel Xeon).", "r²SCAN+rVV10 single point of a slab in our DFT code (171 atoms): 343 s on 60 vCPUs (AMD EPYC).", "r²SCAN+rVV10 single point of a slab in our DFT code, 2 runs (75 to 96 atoms): 172 to 181 s each on 16 vCPUs (AMD EPYC, Intel Xeon)."]}